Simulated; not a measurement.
{"property": "how strain changes a point defect's energies", "host": "α-Al2O3", "formula": "Al2O3", "defect": "a vacancy of O paired with an interstitial H", "symbol": "v_O–H_i", "method": "Plane-wave PAW DFT, in a supercell of 190 sites with one k-point away from Γ, Gaussian smearing of 0.01 eV and no symmetry, at 0 K and without vibrations, dispersion or spin–orbit coupling. Each charge starts from its own lowest site, structure and spin, which a search of many sites, rebonded shapes and random moves had found in r²SCAN and HSE06, without strain and with an older build. HSE06 relaxed the atoms to 0.005 eV/Å without strain, and to 0.01 at each strain of the series. DD-r²SCAN and r²SCAN each moved the atoms again, without strain. Each method has its own lattice and elastic constants, and its cutoff's middle is 510 eV in HSE06, 570 eV in DD-r²SCAN and 570 eV in r²SCAN. DD-r²SCAN is a dielectric-dependent global hybrid on r²SCAN, whose 32.2% of exact exchange is the inverse of r²SCAN's optical permittivity. G₀W₀ gives only the slope of the host's gap, on r²SCAN's orbitals and lattice and among 4×4×4 k-points. Each relaxed cell was searched for lower electronic states. A strained one starts from the unstrained structure and magnetic order, so another form may come lower under strain. Dipoles come from the stress less the perfect supercell's, averaged over the defect's own symmetry. Charged formation energies have Kumagai and Oba's correction, with r²SCAN's static permittivity and its slope in the strain. Their dipoles take the band edge's own slope, in place of the program's estimated offset.", "known_error": "Against measurements, and as a share of their mean size, HSE06 missed the volumes of 12 dopants in Si, Ge, GaAs and diamond by 20% on average, the pressure shifts of 16 levels in Si, Ge, GaAs and InP by 19%, and the traceless dipoles of 6 defects in Si and diamond by 26%, with every clear sign right. Most of those levels' shifts are largely the band's own. No other host was checked, and so no oxide or nitride.", "definitions": "Strain and stress are positive in tension. The conventional cell's a lies along x and its b in the plane of x and y, and tensors are listed as xx, yy, zz, yz, xz and xy. The elastic dipole is minus the formation energy's slope in the strain, with the atoms' chemical potentials fixed. The relaxation volume is that energy's slope in the pressure, where 1 Å³ is 6.24 meV/GPa. It's the crystal's change of volume at a fixed number of sites. An atom's listed neighbours are only its nearest, and may leave out bonds that are over about a tenth longer. So these volumes and the series leave out the new site that a vacancy's atom may take elsewhere, which its formation volume and enthalpy would include. A charged defect's values depend on where its electrons go, and have the Fermi level tied to the valence band's top unless they name the conduction band. Where a strain splits either edge, dipoles and slopes take its mean, while the series takes the highest valence state and the lowest conduction one. Under biaxial strain the crystal is a film on the named plane with a free face, and under uniaxial stress a bar along the named direction with free sides, both by linear elasticity. Slopes are for the printed orientation under each equivalent plane or direction. The series takes at each sign the one that lowers the energy most, as if the defect could turn. Each charge is oriented and turned by itself, so the difference of two charges' printed slopes needn't be a level's. The values hold only for the printed form and its copies under the host's symmetry. Any form on an unlike site or along an unlike bond wasn't strained, though it can lie close in energy and have slopes of the other sign.", "notes": ["By the search it can also take the charge +1 and +3, at which it wasn't strained.", "At a biaxial strain of -2% in HSE06, the charge -3 may have changed its form, as an atom moved 0.60 Å and its energy is 130 meV lower than the stresses account for."], "host_crystal": {"space_group": "R-3c", "a_b_c_Å": {"HSE06": [4.753, 4.753, 12.98], "DD-r²SCAN": [4.719, 4.719, 12.89], "r²SCAN": [4.759, 4.759, 12.996]}, "volume_per_atom_Å3": {"HSE06": 8.46, "DD-r²SCAN": 8.29, "r²SCAN": 8.5}, "bulk_modulus_GPa": {"HSE06": 258, "DD-r²SCAN": 277, "r²SCAN": 255}, "elastic_constants_in_HSE06_GPa": {"C11": 500, "C12": 166, "C13": 121, "C14": 21, "C24": -21, "C33": 503, "C44": 150, "C56": 21, "C66": 167}, "band_gap_eV": {"HSE06": 8.17, "DD-r²SCAN": 10.51, "r²SCAN": 7.15}, "gap_under_pressure_meV_per_GPa": {"HSE06": 51.3, "DD-r²SCAN": 50.2, "r²SCAN": 49.6, "G₀W₀": 56.8}, "dipole_to_add_per_unit_charge_for_the_conduction_band_in_HSE06_eV": [17.6, 17.6, 5.3, 0.0, 0.0, 0.0]}, "states": [{"charge": -1, "net_spin_μB": 0, "structure_in_HSE06": {"point_group_within_0.1_Å": "1", "in_words": "One H lies between the sites, with 1 Al at 1.53 Å and 1 Al at 1.80 Å. A site of O, which in the perfect crystal has 4 neighbours at a mean 1.91 Å, is empty, with 1 Al at 1.39 Å and 3 Al at 1.89 to 2.01 Å from its middle. The host's other largest moves are Al by 0.48 Å.", "nearest_atoms_Å": ["H -0.42 -0.36 -0.23", "Al -0.28 1.43 -0.31", "Al -0.63 -1.14 1.07", "Al 1.83 0.41 1.48", "Al 1.94 0.43 -1.06"]}, "Bader_charges_and_volumes_in_HSE06": "H -0.85 e and 6.4 Å³; the perfect host's Al +2.59 e and 3.1 Å³; the perfect host's O -1.72 e and 12.0 Å³", "elastic_dipole_eV": {"HSE06": [15.2, 11.7, -3.5, -1.6, -1.5, 6.2], "DD-r²SCAN": [16.0, 11.6, -3.8, -1.6, -1.3, 6.4], "r²SCAN": [15.3, 11.3, -3.6, -1.5, -1.3, 6.3]}, "relaxation_volume_Å3": {"HSE06": 4.6, "DD-r²SCAN": 4.3, "r²SCAN": 4.6}, "relaxation_volume_with_the_Fermi_level_at_the_conduction_band_Å3": {"HSE06": -3.6, "DD-r²SCAN": -3.7, "r²SCAN": -3.4}, "slopes_of_the_formation_energy": {"meV_per_%_of_biaxial_strain": {"(0 0 1)": {"HSE06": -285, "DD-r²SCAN": -294, "r²SCAN": -284}}, "meV_per_%_of_strain_under_uniaxial_stress": {"[1 0 0]": {"HSE06": -126, "DD-r²SCAN": -135, "r²SCAN": -129}, "[0 1 0]": {"HSE06": -15, "DD-r²SCAN": -14, "r²SCAN": -13}, "[1 1 0]": {"HSE06": -160, "DD-r²SCAN": -162, "r²SCAN": -158}}}}, {"charge": -3, "net_spin_μB": 0, "structure_in_HSE06": {"point_group_within_0.1_Å": "1", "in_words": "One H lies between the sites, with 2 Al at 1.59 to 1.67 Å. One Al lies between the sites, with 1 H at 1.67 Å, 2 O at 1.99 to 2.01 Å and 4 Al at 2.50 to 2.59 Å. A site of Al, which in the perfect crystal has 6 neighbours at a mean 1.91 Å, is empty, with 2 O at 1.88 to 1.91 Å and 3 O at 2.09 to 2.21 Å from its middle. A site of O, which in the perfect crystal has 4 neighbours at a mean 1.91 Å, is empty, with 3 Al at 1.87 to 2.00 Å from its middle. The host's other largest moves are Al by 0.61 Å and O by 0.40 Å.", "nearest_atoms_Å": ["Al -0.05 0.52 0.26", "H -0.15 -1.10 -0.11", "Al -0.49 -1.83 1.26", "Al 1.99 -0.34 1.56", "O -2.02 0.79 0.37", "O 0.43 2.47 0.40", "Al 1.96 -0.26 -1.02", "O -1.14 -0.32 -1.93", "O -1.11 2.30 -1.93", "O 1.22 1.01 -2.04", "Al -0.23 0.74 2.80", "O -1.37 -0.69 2.72"]}, "elastic_dipole_eV": {"HSE06": [38.0, 34.7, 6.9, -2.6, -2.0, 13.7], "DD-r²SCAN": [39.8, 35.3, 7.1, -2.8, -2.3, 14.5], "r²SCAN": [37.8, 33.9, 6.2, -2.5, -2.0, 13.7]}, "relaxation_volume_Å3": {"HSE06": 16.1, "DD-r²SCAN": 15.5, "r²SCAN": 15.9}, "relaxation_volume_with_the_Fermi_level_at_the_conduction_band_Å3": {"HSE06": -8.6, "DD-r²SCAN": -8.7, "r²SCAN": -8.0}, "slopes_of_the_formation_energy": {"meV_per_%_of_biaxial_strain": {"(0 0 1)": {"HSE06": -694, "DD-r²SCAN": -717, "r²SCAN": -688}}, "meV_per_%_of_strain_under_uniaxial_stress": {"[1 0 0]": {"HSE06": -270, "DD-r²SCAN": -287, "r²SCAN": -272}, "[0 1 0]": {"HSE06": -72, "DD-r²SCAN": -70, "r²SCAN": -71}, "[1 1 0]": {"HSE06": -387, "DD-r²SCAN": -402, "r²SCAN": -385}}}}], "levels": [{"transition": "(-1/-3)", "above_the_valence_band_eV": {"HSE06": 7.8, "DD-r²SCAN": 9.17, "r²SCAN": 7.02}, "growth_of_its_distance_from_the_valence_band_meV_per_GPa": {"HSE06": 36, "DD-r²SCAN": 35, "r²SCAN": 35}, "growth_of_its_distance_from_the_conduction_band_meV_per_GPa": {"HSE06": 15, "DD-r²SCAN": 15, "r²SCAN": 14}}], "agreement_of_the_methods": "Each of the defect's volumes and slopes has 3 methods. Of the 14 that aren't close to zero, they agree on every sign, and their range is a median 5% of the largest size. They agree on the order of the charges' volumes.", "series_in_HSE06": {"hydrostatic_pressure": {"volume_change_%": [-1.5, 0.0, 1.5], "pressure_GPa": [3.99, 0.0, -3.74], "band_gap_eV": [8.369, 8.17, 7.973], "charge_-1": {"change_in_formation_energy_meV": [105, 0, -116], "mean_distance_from_H_to_its_1_nearest_Al_Å": [1.533, 1.532, 1.531], "mean_distance_from_an_empty_site_of_O_to_its_neighbours_Å": [1.805, 1.82, 1.836]}, "charge_-3": {"change_in_formation_energy_meV": [379, 0, -393], "mean_distance_from_H_to_its_2_nearest_Al_Å": [1.627, 1.629, 1.631], "mean_distance_from_an_empty_site_of_O_to_its_neighbours_less_any_that_has_left_its_site_Å": [1.923, 1.942, 1.962]}, "(-1/-3)_above_the_valence_band_eV": [7.938, 7.801, 7.663]}, "biaxial_strain_on_(0 0 1)": {"strain_%": [-2.0, -1.0, 0.0, 1.0, 2.0], "stress_GPa": [-13.01, -6.29, 0.0, 5.88, 11.37], "volume_change_per_unit_strain": 1.52, "band_gap_eV": [8.594, 8.408, 8.17, 7.843, 7.519], "rise_of_the_valence_top_beyond_its_mean_slope_meV": [222, 88, 0, -2, -6], "charge_-1": {"change_in_formation_energy_meV": [314, 190, 0, -289, -586], "mean_distance_from_H_to_its_1_nearest_Al_Å": [1.553, 1.539, 1.532, 1.529, 1.527], "mean_distance_from_an_empty_site_of_O_to_its_neighbours_Å": [1.777, 1.8, 1.82, 1.84, 1.86]}, "charge_-3": {"change_in_formation_energy_meV": [544, 411, 0, -699, -1419], "mean_distance_from_H_to_its_2_nearest_Al_Å": [1.678, 1.628, 1.629, 1.631, 1.634], "mean_distance_from_an_empty_site_of_O_to_its_neighbours_less_any_that_has_left_its_site_Å": [1.862, 1.921, 1.942, 1.964, 1.987]}, "(-1/-3)_above_the_valence_band_eV": [7.916, 7.912, 7.801, 7.596, 7.385]}, "uniaxial_stress_along_[1 0 0]_unless_another_is_named": {"strain_%": [-1.0, 0.0, 1.0], "stress_GPa": [-4.3, 0.0, 4.23], "volume_change_per_unit_strain": 0.53, "band_gap_eV": [8.242, 8.17, 8.053], "rise_of_the_valence_top_beyond_its_mean_slope_meV": [40, 0, 0], "charge_-1": {"direction": ["[0 1 0]", null, "[1 1 0]"], "change_in_formation_energy_meV": [-29, 0, -168], "mean_distance_from_H_to_its_1_nearest_Al_Å": [1.529, 1.532, 1.526], "mean_distance_from_an_empty_site_of_O_to_its_neighbours_Å": [1.816, 1.82, 1.832]}, "charge_-3": {"direction": ["[0 1 0]", null, "[1 1 0]"], "change_in_formation_energy_meV": [-50, 0, -394], "mean_distance_from_H_to_its_2_nearest_Al_Å": [1.624, 1.629, 1.627], "mean_distance_from_an_empty_site_of_O_to_its_neighbours_less_any_that_has_left_its_site_Å": [1.94, 1.942, 1.955]}, "(-1/-3)_above_the_valence_band_eV": [7.791, 7.801, 7.688]}}, "run_times": ["HSE06 relaxation and search for lower states of the perfect supercell, in the DFT code (190 atoms): 35 s on one H200.", "HSE06 relaxation and search for lower states, in the DFT code, 3 runs (190 atoms): 31 to 33 s each on one H200.", "HSE06 relaxations and searches for lower states under strain of the perfect supercell, in the DFT code (190 atoms): 43 s on one H100.", "HSE06 relaxations and searches for lower states under strain of the perfect supercell, in the DFT code, 3 runs (190 atoms): 38 to 74 s each on one H200.", "HSE06 relaxations and searches for lower states under strain, in the DFT code, 2 runs (190 atoms): 160 to 162 s each on one H200.", "DD-r²SCAN relaxation and search for lower states of the perfect supercell, in the DFT code (190 atoms): 36 s on one H200.", "DD-r²SCAN relaxation and search for lower states, in the DFT code (190 atoms): 44 s on one H100.", "DD-r²SCAN relaxation and search for lower states, in the DFT code (190 atoms): 48 s on one H200.", "r²SCAN relaxation and search for lower states of the perfect supercell, in the DFT code (190 atoms): 118 s on 8 vCPUs (AMD EPYC).", "r²SCAN relaxation and search for lower states, in the DFT code, 2 runs (190 atoms): 221 to 233 s each on 8 vCPUs (AMD EPYC)."]}